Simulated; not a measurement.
{"material": "Cc Cu₂SiS₃(010) on F-43m AlSb(110)", "family": "junctions of semiconductors and insulators", "design": {"substrate": "AlSb", "film": "Cu2SiS3", "fit": 1}, "method": "One abrupt interface between two stoichiometric slabs in vacuum, at 0 K, with the film strained to the substrate. Indices are on the axes of each space group's standard setting. Each crystal was relaxed beforehand in r²SCAN+rVV10 in VASP. The learned potential PET-MAD ranked its faces and endings, and with D3 chose the arrangement, and but for magnetic metals and some other magnets set the film's thinning and inner displacements and each slab's far face, which DFT holds as they are. r²SCAN+rVV10 in our DFT code (PAW, 480 eV, dipole correction) relaxed up to 6 Å on each side of the interface, and the same atoms of each slab alone, for up to three pairs of endings. The values are those of the pair with the highest work of separation less the cost of its two cuts, which is the potential's less what the bare slabs gain in DFT. Band edges are those of the unstrained bulk crystals in HSE06, plus any spin–orbit shift from r²SCAN in VASP, lined up by the atoms' potentials in each slab's middle, and followed to the interface along any field there.", "check_against_measurements": {"summary": "The valence offsets were compared with published measurements on 103 pairs, whatever face was measured, and the conduction offsets on 40, many of them derived from measured gaps. They were 0.91 and 0.93 eV off (root mean square). Half of the valence offsets were within 0.38 eV, but 19 missed by over 1 eV, and the worst by 3.9 eV. Sorted afterwards, those with a face that is said to be made neutral by a partly filled plane, or with a warning of a field, did no better than predicting no change, and those with a gap of over 6 eV were about 1.2 eV off. The work and the dipole are unchecked. About a fifth of the library was added after this comparison: most of its magnets, ordered alloys and semimetals, every crystal of over 24 atoms, and those with Pr, Nd or a noble gas.", "properties": {"valence offset": {"bar": "missed, with a mean error in a change of 0.92 eV, against a bar of 0.35 and 1.76 for predicting no change", "least_change_taken_as_resolved": "0.95 eV"}, "conduction offset": {"bar": "missed, with a mean error in a change of 0.70 eV, against a bar of 0.35 and 1.42 for predicting no change", "least_change_taken_as_resolved": "0.95 eV"}}}, "known_limit": "Our DFT code often warns that a k-mesh, which is shifted off Γ, lacks the crystal's symmetry. For 107 bulk crystals with that warning, the HSE06 gaps were within 0.1 eV of VASP's. Its effect on the slabs is untested.", "warnings": ["Nothing tests how far the two crystals would react in time, or whether this interface could be grown. Other faces, endings or oxygen contents can give very different values."], "substrate": {"formula": "AlSb", "space_group": "F-43m", "lattice_lengths_A": [6.165, 6.165, 6.165], "face": "(110)", "cells_in_the_ending": 1, "outer_planes_before_relaxing": "AlSb, AlSb at 2.2 Å", "on_the_relaxed_bare_face": "each element's outermost atom lies at a depth of 0.0 Å for Sb and 0.8 Å for Al", "hse06_gap_eV": 1.55, "r2scan_rvv10_gap_without_spin_orbit_coupling_eV": 1.45, "spin_orbit_coupling_included": true, "bare_ionisation_energy_eV": 5.07, "bare_electron_affinity_eV": 3.51}, "film": {"formula": "Cu2SiS3", "space_group": "Cc", "lattice_lengths_A": [6.284, 11.067, 6.266], "face": "(010)", "cells_in_the_ending": 1, "outer_planes_before_relaxing": "CuSiS₂, Cu₂S₂ at 1.9 Å", "on_the_relaxed_bare_face": "each element's outermost atom lies at a depth of 0.0 Å for S, 0.7 Å for Cu and 0.8 Å for Si", "note": "The lattice lengths are the unstrained crystal's, and the bare levels the strained film's.", "hse06_gap_eV": 2.51, "r2scan_rvv10_gap_without_spin_orbit_coupling_eV": 1.66, "spin_orbit_coupling_included": true, "bare_ionisation_energy_eV": 6.04, "bare_electron_affinity_eV": 3.54}, "fit": "2 cells of Cu₂SiS₃(010) on 3 of AlSb(110), with [101] along [1-1-2], in 80.6 Å² and 162 atoms; the film is strained by +5.0% and +2.7% in the plane and −2.9% along its normal", "values": {"valence_offset_eV": -0.3, "conduction_offset_eV": 0.65, "work_of_separation_J_per_m2": 0.66, "shortest_distance_across_A": 2.37, "interface_dipole_eV": 0.67, "alignment": "straddling (type I), with the lower conduction edge in AlSb and the higher valence edge in AlSb"}, "standard_errors": {}, "definitions": {"valence_offset_eV": "The film's valence edge less the substrate's.", "conduction_offset_eV": "The film's conduction edge less the substrate's.", "work_of_separation_J_per_m2": "The energy to part the interface into two relaxed slabs, with the film still strained.", "shortest_distance_across_A": "The shortest distance between an atom of the substrate and one of the film.", "interface_dipole_eV": "How far joining raises the film's levels against the substrate's, from where a common vacuum level puts them."}, "search": ["the learned potential PET-MAD, with D3's dispersion, relaxed 32 placings, and has a work of separation of 0.67 J/m² for this one", "AlSb ends, before relaxing and in one cell of its face, in AlSb, AlSb at 2.2 Å", "Cu₂SiS₃ ends, before relaxing and in one cell of its face, in CuSiS₂, Cu₂S₂ at 1.9 Å"], "other_endings": [], "bonding": "shortest distance across 2.37 Å (S–Al, the film's atom first); contacts within 1.17 times their covalent radii and 0.7 Å of both atoms' shortest: S–Al 2.5 per nm² at 2.37 Å, Si–Al 2.5 per nm² at 2.50–2.51 Å, S–Sb 2.5 per nm² at 2.53–2.59 Å, Cu–Sb 2.5 per nm² at 2.60–2.79 Å, Cu–Al 2.5 per nm² at 2.73–2.79 Å", "structure": {"cell_A": [[4.359, 6.165, 0.0], [-8.719, 6.165, 0.0], [0.0, 0.0, 57.6]], "symbols": "Al Sb Al Sb Al Sb Al Sb Al Sb Al Sb Al Sb Al Sb Al Sb Al Sb Al Sb Al Sb Al Sb Al Sb Al Sb Al Sb Al Sb Al Sb Al Sb Al Sb Al Sb Al Sb Al Sb Al Sb Al Sb Al Sb Al Sb Al Sb Al Sb Al Sb Al Sb Al Sb Al Sb S S Si Cu S Cu Cu S Cu Si S S S S Si Cu S Cu Cu S Cu Si S S S S Si Cu S Cu Cu S Cu Si S S S S Si Cu S Cu Cu S Cu Si S S S S Si Cu S Cu Cu S Cu Si S S S S Si Cu S Cu Cu S Cu Si S S S S Si Cu S Cu Cu S Cu Si S S S S Si Cu S Cu Cu S Cu Si S S", "substrate_atoms": 66, "positions_from_the_learned_potential_A": [[-4.37, 6.65, 7.67], [-2.18, 7.9, 6.86], [-2.18, 9.22, 9.18], [-4.36, 10.77, 9.32], [-4.36, 6.19, 11.48], [-2.18, 7.74, 11.44], [-2.18, 9.25, 13.64], [-4.36, 10.79, 13.64], [-4.36, 6.17, 15.82], [-2.18, 7.71, 15.82], [-2.18, 9.25, 18.0], [-4.36, 10.79, 18.0], [-4.36, 6.17, 20.18], [-2.18, 7.71, 20.18], [-2.18, 9.25, 22.36], [-4.36, 10.79, 22.36], [-4.35, 6.21, 24.48], [-2.17, 7.71, 24.52], [-2.17, 9.29, 26.65], [-4.33, 10.88, 26.75], [-4.03, 6.06, 28.72], [-2.28, 8.01, 28.89], [-0.01, 0.49, 7.67], [-6.54, 7.9, 6.86], [-6.54, 9.22, 9.18], [0.0, 4.61, 9.32], [-0.0, 0.02, 11.48], [-6.54, 7.74, 11.44], [-6.54, 9.25, 13.64], [0.0, 4.62, 13.64], [0.0, 0.0, 15.82], [-6.54, 7.71, 15.82], [-6.54, 9.25, 18.0], [0.0, 4.62, 18.0], [-8.72, 6.17, 20.18], [-6.54, 7.71, 20.18], [2.18, 3.08, 22.36], [0.0, 4.62, 22.36], [0.01, 0.02, 24.52], [-6.53, 7.74, 24.57], [-6.47, 9.29, 26.76], [-0.02, 4.52, 26.75], [-4.48, 12.15, 29.12], [-6.4, 7.45, 28.73], [-0.01, 6.65, 7.67], [-2.18, 1.73, 6.86], [-2.18, 3.06, 9.18], [-4.36, 4.61, 9.32], [-0.0, 6.19, 11.48], [-2.18, 1.57, 11.44], [-2.18, 3.08, 13.64], [-4.36, 4.62, 13.64], [0.0, 6.17, 15.82], [-2.18, 1.54, 15.82], [-2.18, 3.08, 18.0], [-4.36, 4.62, 18.0], [0.0, 6.17, 20.18], [-2.18, 1.54, 20.18], [-2.18, 3.08, 22.36], [-4.36, 4.62, 22.36], [-0.03, 6.11, 24.57], [2.16, 7.65, 24.51], [-2.2, 3.04, 26.65], [-4.32, 4.59, 26.57], [-0.42, 6.18, 28.78], [1.99, 7.52, 28.75], [2.23, 5.46, 50.74], [-0.06, 2.13, 50.67], [2.55, 7.38, 50.03], [0.45, 4.26, 50.02], [1.1, 8.42, 48.95], [-3.29, 4.58, 48.86], [-1.07, 7.59, 48.8], [-3.24, 11.44, 48.68], [2.19, 7.58, 47.11], [0.07, 4.66, 47.02], [2.1, 5.27, 46.97], [0.02, 2.36, 46.94], [-7.62, 5.43, 45.27], [1.02, 8.34, 45.2], [-1.0, 7.73, 45.2], [-5.45, 10.65, 45.17], [0.04, 2.18, 43.53], [-2.16, 10.65, 43.45], [2.2, 7.56, 43.38], [2.22, 5.26, 43.3], [-1.09, 7.57, 41.65], [-5.36, 10.81, 41.63], [-3.34, 11.42, 41.63], [-3.26, 2.35, 41.56], [2.19, 5.43, 39.9], [-0.07, 2.17, 39.83], [-2.09, 1.56, 39.83], [-0.0, 4.48, 39.8], [1.13, 8.34, 38.16], [-3.25, 4.48, 38.08], [-1.07, 7.56, 38.01], [-3.23, 11.42, 37.93], [2.18, 7.57, 36.28], [0.09, 4.64, 36.26], [2.11, 5.26, 36.26], [0.01, 2.35, 36.19], [-7.6, 5.43, 34.51], [1.0, 8.35, 34.49], [-1.01, 7.71, 34.47], [-5.44, 10.68, 34.43], [-0.02, 2.16, 32.8], [-6.33, 4.48, 32.76], [2.13, 7.57, 32.66], [2.21, 5.3, 32.58], [-0.88, 7.63, 31.05], [3.15, 4.51, 30.81], [-3.39, 11.14, 31.0], [-3.17, 2.49, 30.87], [-4.31, 5.46, 50.74], [-2.24, 8.3, 50.67], [-3.99, 7.38, 50.03], [-1.73, 10.42, 50.02], [-5.44, 8.42, 48.95], [-5.47, 10.74, 48.86], [-7.61, 7.59, 48.8], [-1.06, 5.27, 48.68], [-4.35, 7.58, 47.11], [-6.47, 4.66, 47.02], [-4.44, 5.27, 46.97], [-2.16, 8.53, 46.94], [-1.08, 5.43, 45.27], [-5.52, 8.34, 45.2], [-7.54, 7.73, 45.2], [-3.27, 4.48, 45.17], [-2.14, 8.34, 43.53], [0.02, 4.48, 43.45], [-4.34, 7.56, 43.38], [-4.32, 5.26, 43.3], [-7.63, 7.57, 41.65], [-3.18, 4.64, 41.63], [-1.16, 5.26, 41.63], [-5.44, 8.52, 41.56], [-4.35, 5.43, 39.9], [-2.25, 8.34, 39.83], [-4.27, 7.73, 39.83], [-2.18, 10.65, 39.8], [-5.41, 8.34, 38.16], [-5.43, 10.65, 38.08], [-7.61, 7.56, 38.01], [-1.05, 5.26, 37.93], [-4.36, 7.57, 36.28], [-6.45, 4.64, 36.26], [-4.43, 5.26, 36.26], [-2.17, 8.52, 36.19], [-1.07, 5.42, 34.51], [-5.53, 8.36, 34.46], [-7.56, 7.72, 34.45], [-3.27, 4.49, 34.44], [-2.14, 8.34, 32.79], [0.12, 4.46, 32.72], [-4.34, 7.53, 32.69], [-4.21, 5.27, 32.53], [-7.53, 7.21, 31.25], [-3.2, 4.75, 30.69], [-1.01, 5.2, 30.85], [-5.59, 8.45, 30.96]], "relaxed_positions_A": [[-4.37, 6.65, 7.67], [-2.18, 7.9, 6.86], [-2.18, 9.22, 9.18], [-4.36, 10.77, 9.32], [-4.36, 6.19, 11.48], [-2.18, 7.74, 11.44], [-2.18, 9.25, 13.64], [-4.36, 10.79, 13.64], [-4.36, 6.17, 15.82], [-2.18, 7.71, 15.82], [-2.18, 9.25, 18.0], [-4.36, 10.79, 18.0], [-4.36, 6.17, 20.18], [-2.18, 7.71, 20.18], [-2.18, 9.25, 22.36], [-4.36, 10.79, 22.36], [-4.35, 6.2, 24.48], [-2.17, 7.71, 24.51], [-2.19, 9.29, 26.65], [-4.34, 10.89, 26.74], [-4.07, 6.04, 28.75], [-2.31, 8.0, 28.9], [-0.01, 0.49, 7.67], [-6.54, 7.9, 6.86], [-6.54, 9.22, 9.18], [0.0, 4.61, 9.32], [-0.0, 0.02, 11.48], [-6.54, 7.74, 11.44], [-6.54, 9.25, 13.64], [0.0, 4.62, 13.64], [0.0, 0.0, 15.82], [-6.54, 7.71, 15.82], [-6.54, 9.25, 18.0], [0.0, 4.62, 18.0], [-8.72, 6.17, 20.18], [-6.54, 7.71, 20.18], [2.18, 3.08, 22.36], [0.0, 4.62, 22.36], [0.01, 0.03, 24.52], [-6.53, 7.74, 24.56], [-6.47, 9.3, 26.76], [-0.02, 4.53, 26.75], [-4.45, 12.14, 29.14], [-6.41, 7.44, 28.72], [-0.01, 6.65, 7.67], [-2.18, 1.73, 6.86], [-2.18, 3.06, 9.18], [-4.36, 4.61, 9.32], [-0.0, 6.19, 11.48], [-2.18, 1.57, 11.44], [-2.18, 3.08, 13.64], [-4.36, 4.62, 13.64], [0.0, 6.17, 15.82], [-2.18, 1.54, 15.82], [-2.18, 3.08, 18.0], [-4.36, 4.62, 18.0], [0.0, 6.17, 20.18], [-2.18, 1.54, 20.18], [-2.18, 3.08, 22.36], [-4.36, 4.62, 22.36], [-0.02, 6.11, 24.57], [2.16, 7.65, 24.5], [-2.21, 3.04, 26.64], [-4.34, 4.59, 26.57], [-0.39, 6.2, 28.79], [2.01, 7.53, 28.76], [2.23, 5.46, 50.77], [-0.06, 2.13, 50.7], [2.55, 7.38, 50.06], [0.45, 4.26, 50.05], [1.1, 8.42, 48.97], [-3.29, 4.58, 48.89], [-1.07, 7.59, 48.83], [-3.24, 11.44, 48.71], [2.19, 7.58, 47.14], [0.07, 4.66, 47.05], [2.1, 5.27, 47.0], [0.02, 2.36, 46.96], [-7.62, 5.43, 45.3], [1.02, 8.34, 45.23], [-1.0, 7.73, 45.22], [-5.45, 10.65, 45.2], [0.04, 2.18, 43.55], [-2.16, 10.65, 43.47], [2.2, 7.56, 43.4], [2.22, 5.26, 43.33], [-1.09, 7.57, 41.68], [-5.36, 10.81, 41.66], [-3.34, 11.42, 41.66], [-3.26, 2.35, 41.59], [2.19, 5.43, 39.93], [-0.07, 2.17, 39.86], [-2.09, 1.56, 39.85], [-0.0, 4.48, 39.83], [1.13, 8.34, 38.18], [-3.25, 4.48, 38.1], [-1.07, 7.56, 38.03], [-3.23, 11.42, 37.96], [2.18, 7.57, 36.31], [0.09, 4.64, 36.29], [2.11, 5.26, 36.29], [0.01, 2.35, 36.22], [-7.59, 5.42, 34.53], [1.01, 8.35, 34.5], [-1.01, 7.72, 34.49], [-5.43, 10.67, 34.44], [-0.02, 2.16, 32.83], [-6.34, 4.48, 32.75], [2.14, 7.56, 32.69], [2.2, 5.29, 32.6], [-0.89, 7.64, 31.05], [3.13, 4.51, 30.81], [-3.39, 11.14, 31.01], [-3.17, 2.48, 30.88], [-4.31, 5.46, 50.77], [-2.24, 8.3, 50.7], [-3.99, 7.38, 50.06], [-1.73, 10.42, 50.05], [-5.44, 8.42, 48.97], [-5.47, 10.74, 48.89], [-7.61, 7.59, 48.83], [-1.06, 5.27, 48.71], [-4.35, 7.58, 47.14], [-6.47, 4.66, 47.05], [-4.44, 5.27, 47.0], [-2.16, 8.53, 46.96], [-1.08, 5.43, 45.3], [-5.52, 8.34, 45.23], [-7.54, 7.73, 45.22], [-3.27, 4.48, 45.2], [-2.14, 8.34, 43.55], [0.02, 4.48, 43.47], [-4.34, 7.56, 43.4], [-4.32, 5.26, 43.33], [-7.63, 7.57, 41.68], [-3.18, 4.64, 41.66], [-1.16, 5.26, 41.66], [-5.44, 8.52, 41.59], [-4.35, 5.43, 39.93], [-2.25, 8.34, 39.86], [-4.27, 7.73, 39.85], [-2.18, 10.65, 39.83], [-5.41, 8.34, 38.18], [-5.43, 10.65, 38.1], [-7.61, 7.56, 38.03], [-1.05, 5.26, 37.96], [-4.36, 7.57, 36.31], [-6.45, 4.64, 36.29], [-4.43, 5.26, 36.29], [-2.17, 8.52, 36.22], [-1.07, 5.41, 34.53], [-5.52, 8.36, 34.48], [-7.55, 7.73, 34.48], [-3.24, 4.49, 34.47], [-2.13, 8.34, 32.81], [0.1, 4.45, 32.72], [-4.32, 7.52, 32.69], [-4.19, 5.26, 32.55], [-7.52, 7.24, 31.27], [-3.21, 4.74, 30.71], [-1.02, 5.21, 30.85], [-5.57, 8.44, 30.96]], "largest_force_eV_per_A": 0.045}, "notes_on_the_results": {"warnings": ["In the slab of Cu₂SiS₃, the elements' potentials have shifted from the bulk's by amounts that differ by 0.29 eV, and their mean places its edges."]}, "run_times": ["structure search with the learned potential PET-MAD and D3 (162 atoms): 376 s on 16 vCPUs (AMD EPYC).", "r²SCAN+rVV10 potentials and edges of a bulk crystal in our DFT code, 2 runs (2 to 12 atoms): 8 to 11 s each on 16 vCPUs (AMD EPYC).", "HSE06 band edges of a bulk crystal in our DFT code, 2 runs (2 to 12 atoms): 15 to 19 s each on 16 vCPUs (AMD EPYC).", "r²SCAN+rVV10 relaxation of a slab in our DFT code, 3 runs (66 to 162 atoms): 50 to 208 s each on 16 vCPUs (AMD EPYC, Intel Xeon).", "r²SCAN+rVV10 single point of a slab in our DFT code, 3 runs (66 to 162 atoms): 29 to 192 s each on 16 vCPUs (AMD EPYC, Intel Xeon)."]}